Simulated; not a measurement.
{"series": "Adsorption of the hydrides of C, N, O and F on bare Cu₂O(111)", "what_changes": "the element", "about": "These values are gathered from the members' own records, and the series may have further members that aren't given here. A pair of members is compared in the methods that have both. The methods disagree on it if two put it in opposite orders, each by more than any stated margin, and it's otherwise too close to tell if one is within that margin. Signs are counted likewise. A percentage is null where the mean size is within the margin. Agreement between methods doesn't show that they're right.", "quantities": [{"quantity": "adsorption energy, in eV", "methods_and_checks": ["Plane-wave PAW DFT, with one adsorbate in a periodic slab's cell. A learned potential proposed the poses, r²SCAN+rVV10 relaxed the best, and the other functionals took its lowest structure, which they relaxed again on metals and left as it was elsewhere, so another form may be lower in them. Each value is for the lowest structure found in which the adsorbate stays whole, counted from the clean slab and the free adsorbate, and is negative for binding. A member that reacted in every start, or in effect in its lowest structure, is missing. Reactions weren't searched for and no barrier was calculated, so a member with no remark on a lower product may be only metastable too. Members can also differ in their cell, as each one's coverage shows, and unlike surfaces in their slab's thickness and in how fully they're ended."], "members": [{"member": "CH4", "note": "0.8 per nm²; C bonded to the surface's Cu at 2.26 Å; counted from a metastable form of the clean slab; its own record has a doubt", "r²SCAN+rVV10": -0.33, "rev-vdW-DF2": -0.24, "RPBE-D3": -0.27, "HSE06-D3": -0.39, "ωB97M-V": -0.43}, {"member": "NH3", "note": "0.8 per nm²; N bonded to the surface's Cu at 1.91 Å; counted from another form of the clean slab, 0.11 eV below its first in r²SCAN+rVV10", "r²SCAN+rVV10": -1.61, "rev-vdW-DF2": -1.51, "RPBE-D3": -1.57, "HSE06-D3": -1.69, "ωB97M-V": -1.79}, {"member": "H2O", "note": "0.8 per nm²; O bonded to the surface's Cu at 1.94 Å, hydrogen-bonded; counted from another form of the clean slab, 0.12 eV below its first in r²SCAN+rVV10", "r²SCAN+rVV10": -1.04, "rev-vdW-DF2": -0.91, "RPBE-D3": -0.92, "HSE06-D3": -1.07, "ωB97M-V": -1.21}, {"member": "HF", "note": "0.8 per nm²; F bonded to the surface's Cu at 2.01 Å, hydrogen-bonded; counted from a metastable form of the clean slab; its class is unchecked against measurements; its own record has a doubt. ", "r²SCAN+rVV10": -0.65, "rev-vdW-DF2": -0.56, "RPBE-D3": -0.42, "HSE06-D3": -0.59, "ωB97M-V": -0.66}], "agreement": {"margin": 0.05, "all methods": {"on_each_member's_sign": {"agree": 4, "disagree": 0}, "on_each_pair's_order": {"agree": 6, "disagree": 0}}, "rev-vdW-DF2 against r²SCAN+rVV10": {"on_each_member's_sign": {"agree": 4, "disagree": 0}, "on_each_pair's_order": {"agree": 6, "disagree": 0}, "mean_difference": 0.103, "mean_absolute_difference_as_percent_of_the_mean_size": 11.3, "mean_absolute_difference_in_changes_between_members_as_percent_of_their_mean_size": 3.1}, "RPBE-D3 against r²SCAN+rVV10": {"on_each_member's_sign": {"agree": 4, "disagree": 0}, "on_each_pair's_order": {"agree": 6, "disagree": 0}, "mean_difference": 0.113, "mean_absolute_difference_as_percent_of_the_mean_size": 12.4, "mean_absolute_difference_in_changes_between_members_as_percent_of_their_mean_size": 14.9}, "HSE06-D3 against r²SCAN+rVV10": {"on_each_member's_sign": {"agree": 4, "disagree": 0}, "on_each_pair's_order": {"agree": 6, "disagree": 0}, "mean_difference": -0.0275, "mean_absolute_difference_as_percent_of_the_mean_size": 6.3, "mean_absolute_difference_in_changes_between_members_as_percent_of_their_mean_size": 10.6}, "ωB97M-V against r²SCAN+rVV10": {"on_each_member's_sign": {"agree": 4, "disagree": 0}, "on_each_pair's_order": {"agree": 6, "disagree": 0}, "mean_difference": -0.115, "mean_absolute_difference_as_percent_of_the_mean_size": 12.7, "mean_absolute_difference_in_changes_between_members_as_percent_of_their_mean_size": 13.7}}}]}